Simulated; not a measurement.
{"reaction": "MoBr4 + CH4 → MoH(CH3)Br4", "what": "Oxidative addition in the gas: the metal inserts into the C–H bond of CH4.", "about": "One reaction of two uncharged molecules in the gas. The first is a precursor for atomic layer or chemical vapour deposition, a fragment of one or the product of its earlier exchanges, and the other a co-reactant, etchant, by-product or radical that it may meet. Such reactions run where doses overlap, and are only analogues of those on a surface. The reaction was listed by rule, so the same pair may react faster in another way, and its molecules may never have been made. Each is taken as a monomer, though some, such as BH3 and many of Al's, dimerise. Formulas show which atoms are joined, and no multiple bonds.", "method": {"program": "PySCF 2.15.1, in Gaussian basis sets with density fitting. Elements beyond Kr have scalar-relativistic core potentials, and lighter ones no relativity.", "search": "The learned potential OrbMol-v2 searched each molecule's shapes, conformers and spins. It sought the path from random guesses with the bonds half made, and by drawing the free molecules together, and followed each saddle down on both sides. Isomers of one complex are taken to interconvert freely.", "structures": "The lowest few forms of each molecule and the lowest path's saddles were relaxed in ωB97X-D3(BJ), in def2-TZVP with def2-SVP on C and H. So were that path's intermediates, and the reactants' complex and the deepest one where the potential binds them by over 34 kJ/mol, in one whole spin. That functional also gave the harmonic vibrations (by finite differences), the dipoles, the Mayer bond orders and the Hirshfeld charges, whose free atoms are spherical, spin-restricted Hartree–Fock ones.", "energies": "Single points on those structures in def2-TZVPD, with no counterpoise correction. ωB97M-V is the main method, and each molecule has the spin that is lowest in it. Open shells are unrestricted, and so is a singlet saddle, pair's complex or molecule with a partly filled d shell, where ωB97X-D3(BJ) finds that lower. Those states were tested for stability only in that functional, from which the others start. The d⁰ molecules of Cr, Ru and Os were tested too, unless a doubt says otherwise, but are taken as open shells only where all four functionals prefer that by 8 kJ/mol or more, since exact exchange favours it. Other singlet molecules are restricted and untested. r²SCAN has no exact exchange, and usually puts barriers too low. Spin–orbit coupling is left out, but for the levels of free O, OH and halogen atoms, which are from separate first-order PBE0 runs in our DFT code.", "CCSD(T)": "On restricted Hartree–Fock orbitals with a frozen core, in def2-TZVPP, plus MP2's change on going to def2-QZVPP. It isn't extrapolated to a complete basis. Transition metals' outer s and p shells, and the d shells of Ga to Br and In to I, are correlated in these valence bases with no counterpoise correction, which overbinds their saddles and complexes (by up to 26 kJ/mol, or 39%, in a few tests in MP2).", "thermal_terms": "Ideal gases at 1 bar, of rigid rotors with unscaled harmonic vibrations, each in one conformer. The entropy of modes under about 100 cm⁻¹ is damped by Grimme's formula. All the methods share these terms.", "rates": "Transition-state theory from the free reactants over each saddle, with Eckart's tunnelling. That is in series with their meeting, as hard spheres 5 Å across, and with the products' parting, by detailed balance with such a meeting (or for a single product, with its falling apart at kT/h). They're forward rates, in the limit of high pressure, with any complex in a steady state. An error of 10 kJ/mol changes one eightfold at 300 °C. The shared entropies' error can be tenfold too, and isn't in the spread."}, "known_errors": ["Against measurements on small molecules, ωB97M-V missed three of our five marks. Its reaction enthalpies are off by 7 kJ/mol on average (8%) in 27 cases with no transition metal, which passed, and by 20 (24%) in 14 with one, which missed. Its 16 rates of abstraction are off threefold on average, which passed. Its 12 other rates are off twentyfold, and their changes between like cases by 106%, which missed. The worst are its only two of transition metals: Ti(NMe2)4 with NH3 is ten million times too slow, for no known reason, and Fe(CO)4 with H2, which changes spin, 20,000 times too fast. Its 20 activation energies are off by 7 kJ/mol (42%), which missed. In that order CCSD(T), which lacks that Ti case, is off by 6%, 16%, elevenfold, eightfold and 21%. Four more cases have no calculated rate. Nearly all the rates are of silanes and germanes, and none is of Mo, W, Ru, Rh or Ir, nor of an exchange between centres, a silylation, an addition to an oxo or a transfer of O.", "In 47 random cases with a rate, most of them small, a separate search from other random starts gave one over ten times higher in 1 (2%), by 300,000 times, and over ten times lower in 2.", "DFT refines only the potential's lowest saddle for a stage, unless that fails. "], "molecules": {"MoBr4": {"spin": "triplet", "other_spins_over_it_kJ_mol": {"singlet, as one determinant that mixes spins (⟨S²⟩ is 1.00 in ωB97M-V), so the pure spin's gap can be twice this": {"ωB97M-V": 33.7, "PW6B95-D3(BJ)": 31.6, "PBE0-D3(BJ)": 34.6, "r²SCAN-D4": 41.5}}, "charges_e": ["Mo +0.49"], "dipole_D": 0.0, "symmetry_number": 12}, "CH4": {"spin": "singlet", "reacting_bonds": ["C–H 1.10 Å, order 1.00"], "dipole_D": 0.0, "symmetry_number": 12}, "MoH(CH3)Br4": {"spin": "singlet", "reacting_bonds": ["Mo–C 2.16 Å, order 1.04", "Mo–H 1.61 Å, order 0.83"], "charges_e": ["Mo +0.54"], "dipole_D": 2.28, "symmetry_number": 1}}, "the_parted_bond_in_the_product": "C–H 1.99 Å, order 0.03", "reaction_enthalpy_at_298_K_kJ_mol": {"ωB97M-V": 222.5, "PW6B95-D3(BJ)": 207.6, "PBE0-D3(BJ)": 202.1, "r²SCAN-D4": 189.1, "CCSD(T)": 188.3, "range": "34.2 kJ/mol, 17% of their mean size", "signs": "agree"}, "of_which_zero_point_kJ_mol": 3.3, "reaction_entropy_at_298_K_J_mol_K": -136.6, "ωB97M-V_reaction_free_energy_at_1_bar_kJ_mol": {"100 °C": 273.0, "200 °C": 285.8, "300 °C": 298.2, "400 °C": 310.2}, "paths": [{"whole_spin": "singlet", "tries": 192, "path": "The lowest found. A lower one may exist.", "stages": [{"saddle_between": "the reactants' complex and the product, by descents in DFT", "imaginary_mode_cm-1": "371i", "enthalpy_over_the_free_reactants_at_298_K_kJ_mol": {"ωB97M-V": 220.7, "PW6B95-D3(BJ)": 208.3, "PBE0-D3(BJ)": 202.4, "r²SCAN-D4": 192.3, "CCSD(T)": 188.4, "range": "32.3 kJ/mol, 16% of their mean size", "signs": "agree"}, "of_which_zero_point_kJ_mol": 0.7, "entropy_at_298_K_J_mol_K": -142.8, "parting": ["C–H 1.74 Å, order 0.12"], "forming": ["Mo–C 2.19 Å, order 0.95", "Mo–H 1.61 Å, order 0.77"], "charge_on_the_first_reactants_atoms_e": 0.05, "structure_Å": "Mo 0.00 0.00 0.00; Br -0.99 1.78 -1.16; Br 2.31 0.62 -0.02; Br 0.29 -1.67 -1.73; Br -1.42 -1.77 0.98; C 0.27 0.40 2.14; H 0.63 1.44 2.19; H 1.10 -0.28 2.41; H -1.09 0.54 1.06; H -0.56 0.25 2.83"}]}, {"whole_spin": "triplet", "tries": 240, "path": "The lowest found, which DFT didn't confirm whole, so it has no rate. A lower one may exist.", "another_search": "Those tries were in two searches, of which the other found no path.", "stages": [{"no_saddle_in_DFT": "The potential has one between the reactants' complex and the product. DFT converged one from it, but its descents didn't reach those minima.", "electronic_energy_of_the_potentials_saddle_over_the_free_reactants_kJ_mol": {"ωB97M-V": 344.3, "PW6B95-D3(BJ)": 328.2, "PBE0-D3(BJ)": 326.8, "r²SCAN-D4": 314.1, "range": "30.2 kJ/mol, 9% of their mean size", "signs": "agree"}}]}], "rates": {"whole_spin": "singlet", "°C": [100, 200, 300, 400], "log10_rate_constant_cm3_per_molecule_and_s": {"ωB97M-V": [-45.0, -38.1, -33.6, -30.4], "PW6B95-D3(BJ)": [-43.1, -36.7, -32.4, -29.4], "PBE0-D3(BJ)": [-42.3, -36.0, -31.9, -28.9], "r²SCAN-D4": [-40.8, -34.8, -30.9, -28.1], "CCSD(T)": [-40.3, -34.5, -30.6, -27.8], "range": [4.7, 3.6, 3.0, 2.6]}, "ωB97M-V_log10_chance_per_collision": [-35.7, -28.9, -24.4, -21.3], "ωB97M-V_limited_at_300_°C_by": "a saddle", "ωB97M-V_tunnelling_factor_at_the_highest_saddle": [1.0, 1.0, 1.0, 1.0]}, "doubts": ["A single product has to lose its energy in collisions, so at a reactor's low pressure the rate can be far lower, or the product may fall apart in another way.", "Some of these results are doubtful; see the notes after them."], "notes_on_the_results": {"doubts": ["The rate is the singlet path's, which the reactants in their lowest spins can reach only by a change of spin. That crossing wasn't calculated, and can make it far slower."]}, "run_times": ["search over shapes, conformers and spins, with the learned potential OrbMol-v2, 3 runs (5 to 10 atoms): 9 to 28 s each on 4 vCPUs (AMD EPYC, Intel Xeon).", "ωB97X-D3(BJ) relaxations and vibrations, and single points in four functionals, in PySCF (5 atoms): 6,673 s on 16 vCPUs (Intel Xeon).", "ωB97X-D3(BJ) relaxations and vibrations, and single points in four functionals, in PySCF (5 atoms): 15 s on 4 vCPUs (AMD EPYC).", "ωB97X-D3(BJ) relaxations and vibrations, and single points in four functionals, in PySCF (10 atoms): 2,263 s on 8 vCPUs (AMD EPYC).", "search for a reaction's path, with the learned potential OrbMol-v2, 4 runs (10 atoms): 160 to 350 s each on 16 vCPUs (AMD EPYC).", "ωB97X-D3(BJ) saddle search and vibrations, and single points in four functionals, in PySCF, 2 runs (10 atoms): 4,008 to 8,850 s each on 8 vCPUs (AMD EPYC).", "CCSD(T) in a triple-zeta basis, and MP2 in that and a quadruple-zeta one, in PySCF, 3 runs (5 to 10 atoms): 2,061 to 4,045 s each on 32 vCPUs (AMD EPYC, Intel Xeon).", "CCSD(T) in a triple-zeta basis, and MP2 in that and a quadruple-zeta one, in PySCF (5 atoms): 7 s on 4 vCPUs (AMD EPYC)."]}